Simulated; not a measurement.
{"series": "Adsorption of substituted benzenes on bare monoclinic WO₃(001)", "what_changes": "the substituent", "about": "These values are gathered from the members' own records, and the series may have further members that aren't given here. A pair of members is compared in the methods that have both. The methods disagree on it if two put it in opposite orders, each by more than any stated margin, and it's otherwise too close to tell if one is within that margin. Signs are counted likewise. A percentage is null where the mean size is within the margin. Agreement between methods doesn't show that they're right.", "quantities": [{"quantity": "adsorption energy, in eV", "methods_and_checks": ["Plane-wave PAW DFT, with one adsorbate in a periodic slab's cell. A learned potential proposed the poses, r²SCAN+rVV10 relaxed the best, and the other functionals took its lowest structure, which they relaxed again on metals and left as it was elsewhere, so another form may be lower in them. Each value is for the lowest structure found in which the adsorbate stays whole, counted from the clean slab and the free adsorbate, and is negative for binding. A member that reacted in every start, or in effect in its lowest structure, is missing. Reactions weren't searched for and no barrier was calculated, so a member with no remark on a lower product may be only metastable too. Members can also differ in their cell, as each one's coverage shows, and unlike surfaces in their slab's thickness and in how fully they're ended."], "members": [{"member": "C6H6", "note": "0.9 per nm²; no bond to the surface", "r²SCAN+rVV10": -0.6, "rev-vdW-DF2": -0.45, "RPBE-D3": -0.62, "HSE06-D3": -0.69, "ωB97M-V": -0.63}, {"member": "aniline", "note": "0.9 per nm²; N bonded to the surface's W at 2.38 Å, hydrogen-bonded", "r²SCAN+rVV10": -1.57, "rev-vdW-DF2": -1.35, "RPBE-D3": -1.27, "HSE06-D3": -1.5, "ωB97M-V": -1.62}, {"member": "PhSH", "note": "0.9 per nm²; S bonded to the surface's W at 2.84 Å; its class is unchecked against measurements", "r²SCAN+rVV10": -1.08, "rev-vdW-DF2": -0.92, "RPBE-D3": -0.9, "HSE06-D3": -1.2, "ωB97M-V": -1.08}, {"member": "benzaldehyde", "note": "0.9 per nm²; O bonded to the surface's W at 2.24 Å", "r²SCAN+rVV10": -1.42, "rev-vdW-DF2": -1.2, "RPBE-D3": -0.93, "HSE06-D3": -1.23, "ωB97M-V": -1.38}], "agreement": {"margin": 0.05, "all methods": {"on_each_member's_sign": {"agree": 4, "disagree": 0}, "on_each_pair's_order": {"agree": 5, "disagree": 0, "too_close_to_tell": 1}}, "rev-vdW-DF2 against r²SCAN+rVV10": {"on_each_member's_sign": {"agree": 4, "disagree": 0}, "on_each_pair's_order": {"agree": 6, "disagree": 0}, "mean_difference": 0.188, "mean_absolute_difference_as_percent_of_the_mean_size": 16.1, "mean_absolute_difference_in_changes_between_members_as_percent_of_their_mean_size": 8.3}, "RPBE-D3 against r²SCAN+rVV10": {"on_each_member's_sign": {"agree": 4, "disagree": 0}, "on_each_pair's_order": {"agree": 5, "disagree": 0, "too_close_to_tell": 1}, "mean_difference": 0.237, "mean_absolute_difference_as_percent_of_the_mean_size": 21.2, "mean_absolute_difference_in_changes_between_members_as_percent_of_their_mean_size": 50.8}, "HSE06-D3 against r²SCAN+rVV10": {"on_each_member's_sign": {"agree": 4, "disagree": 0}, "on_each_pair's_order": {"agree": 5, "disagree": 0, "too_close_to_tell": 1}, "mean_difference": 0.0125, "mean_absolute_difference_as_percent_of_the_mean_size": 10.1, "mean_absolute_difference_in_changes_between_members_as_percent_of_their_mean_size": 33.5}, "ωB97M-V against r²SCAN+rVV10": {"on_each_member's_sign": {"agree": 4, "disagree": 0}, "on_each_pair's_order": {"agree": 6, "disagree": 0}, "mean_difference": -0.01, "mean_absolute_difference_as_percent_of_the_mean_size": 2.6, "mean_absolute_difference_in_changes_between_members_as_percent_of_their_mean_size": 9.2}}}]}